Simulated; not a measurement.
{"series": "Core-level shifts of C in zinc-blende BAs", "what_changes": "its site, its partner and the charge", "about": "These values are gathered from the members' own records, and the series may have further members that aren't given here. A pair of members is compared in the methods that have both. The methods disagree on it if two put it in opposite orders, each by more than any stated margin, and it's otherwise too close to tell if one is within that margin. Signs are counted likewise. A percentage is null where the mean size is within the margin. Agreement between methods doesn't show that they're right.", "quantities": [{"quantity": "its C 1s shift, against the line of C_As(-1) in the same crystal, in eV", "methods_and_checks": ["Each is a ΔSCF shift in VASP, with a whole core hole, on r²SCAN's structure in a cell of 216 sites, and is positive for a higher binding energy. A small v is a vacancy. This method missed its lab check: r²SCAN's shifts of hosts' atoms were a mean 56% off those measured for the same bonds at surfaces, at interfaces and in films, mostly too large at charged defects and too small at neutral ones, and its shifts of guests were 89% off. That of Si–H in silicon had the wrong sign, and no metal's line was checked. With one k-point, atoms that should be alike beside a deep defect in silicon can differ in their places and shifts, and the most shifted of them is the one given. This host has shown the same error."], "members": [{"member": "As_B–C_As(-1)", "note": "The C has 3 B at 1.63 to 1.68 Å and 1 As at 2.16 Å. With the hole the far atoms feel only part of the charge that they do of a hole in the perfect crystal (71% in r²SCAN, 72% in HSE06 and 71% in PBEsol). So some charge may have fallen towards that hole, or another final state may lie close by, and this shift is less sure.", "r²SCAN": -0.9, "HSE06": -0.97, "PBEsol": -0.76}, {"member": "C_As–C_As(0), its first C", "note": "The C has 4 B at 1.59 to 1.79 Å.", "r²SCAN": 0.53, "HSE06": 0.57, "PBEsol": 0.5}, {"member": "C_As–Si_B(0)", "note": "The C has 3 B at 1.72 Å and 1 Si at 1.89 Å.", "r²SCAN": 0.63, "HSE06": 0.66, "PBEsol": 0.63}], "agreement": {"margin": 0.1, "all methods": {"on_each_member's_sign": {"agree": 3, "disagree": 0}, "on_each_pair's_order": {"agree": 2, "disagree": 0, "too_close_to_tell": 1}}, "HSE06 against r²SCAN": {"on_each_member's_sign": {"agree": 3, "disagree": 0}, "on_each_pair's_order": {"agree": 2, "disagree": 0, "too_close_to_tell": 1}, "mean_difference": 0.0, "mean_absolute_difference_as_percent_of_the_mean_size": 6.8, "mean_absolute_difference_in_changes_between_members_as_percent_of_their_mean_size": 7.2}, "PBEsol against r²SCAN": {"on_each_member's_sign": {"agree": 3, "disagree": 0}, "on_each_pair's_order": {"agree": 2, "disagree": 0, "too_close_to_tell": 1}, "mean_difference": 0.0367, "mean_absolute_difference_as_percent_of_the_mean_size": 8.3, "mean_absolute_difference_in_changes_between_members_as_percent_of_their_mean_size": 11.1}}}]}